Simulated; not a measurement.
{"formula": "Cs2TaSI5", "space_group": "I4mm", "property": "band gap", "method": {"name": "HSE06, without phonons or spin–orbit coupling, but for the values that name the coupling", "program": "dft", "known_error": "We have no test on such crystals, and in our tests on other compounds of early transition metals HSE06 was usually wider than the measured gap, mostly an edge of absorption, by 0.4 to 1.0 eV."}, "notes": ["The change that spin–orbit coupling makes to the gap is from HSE06 made self-consistent with it.", "Coordinates of k are in the reciprocal axes of the conventional cell."], "structure": {"cell": {"a": 7.964, "c": 11.463}, "sites": [["Cs", "4b", 0, 0.5, 0], ["Ta", "2a", 0, 0, 0.221], ["S", "2a", 0, 0, 0.0305], ["I", "2a", 0, 0, 0.4863], ["I", "8c", 0.2464, 0.2464, 0.2494]], "relaxed_in": "r²SCAN+rVV10", "starting_structure": "a guess, made by putting other elements into another crystal's structure, and relaxing or resizing it with learned potentials"}, "values": {"band_gap_eV": 1.73, "gap_type": "indirect", "valence_top_at": "Γ", "conduction_bottom_at": "zone-boundary point k = (0, 0, 1)", "least_direct_gap_eV": 1.78, "least_direct_gap_at": "Γ", "band_gap_with_spin_orbit_eV": 1.49, "least_direct_gap_with_spin_orbit_eV": 1.55}, "ground_state": {"method": "r²SCAN+rVV10", "program": "dft", "energy_above_hull_meV_per_atom": 0, "band_gap_eV": 1.1, "band_gap_with_spin_orbit_eV": 0.9, "magnetic_order": "none"}, "run_times": {"this_property": ["HSE06 single point with band energies (9 atoms, 75 k-points, bands at 5 k-points): 23 s on 16 vCPUs (AMD EPYC).", "HSE06 single point (9 atoms, 16 k-points): 6 s on 16 vCPUs (AMD EPYC).", "HSE06+SOC single point (9 atoms, 16 k-points): 77 s on 16 vCPUs (Intel Xeon).", "Together these used 28 vCPU-minutes."]}}